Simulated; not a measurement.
{"material": "P3₁21 BaZnO₂(01-12) on I4/mmm Ba₃In₂O₆(001)", "family": "junctions of semiconductors and insulators", "design": {"substrate": "Ba3In2O6", "film": "BaZnO2", "fit": 1}, "method": "One abrupt interface between two stoichiometric slabs in vacuum, at 0 K, with the film strained to the substrate. Indices are on the axes of each space group's standard setting. Each crystal was relaxed beforehand in r²SCAN+rVV10 in VASP. The learned potential PET-MAD ranked its faces and endings, and with D3 chose the arrangement, and but for magnetic metals and some other magnets set the film's thinning and inner displacements and each slab's far face, which DFT holds as they are. r²SCAN+rVV10 in our DFT code (PAW, 480 eV, dipole correction) relaxed up to 6 Å on each side of the interface, and the same atoms of each slab alone, for up to three pairs of endings. The values are those of the pair with the highest work of separation less the cost of its two cuts, which is the potential's less what the bare slabs gain in DFT. Band edges are those of the unstrained bulk crystals in HSE06, plus any spin–orbit shift from r²SCAN in VASP, lined up by the atoms' potentials in each slab's middle, and followed to the interface along any field there.", "check_against_measurements": {"summary": "The valence offsets were compared with published measurements on 103 pairs, whatever face was measured, and the conduction offsets on 40, many of them derived from measured gaps. They were 0.91 and 0.93 eV off (root mean square). Half of the valence offsets were within 0.38 eV, but 19 missed by over 1 eV, and the worst by 3.9 eV. Sorted afterwards, those with a face that is said to be made neutral by a partly filled plane, or with a warning of a field, did no better than predicting no change, and those with a gap of over 6 eV were about 1.2 eV off. The work and the dipole are unchecked. About a fifth of the library was added after this comparison: most of its magnets, ordered alloys and semimetals, every crystal of over 24 atoms, and those with Pr, Nd or a noble gas.", "properties": {"valence offset": {"bar": "missed, with a mean error in a change of 0.92 eV, against a bar of 0.35 and 1.76 for predicting no change", "least_change_taken_as_resolved": "0.95 eV"}, "conduction offset": {"bar": "missed, with a mean error in a change of 0.70 eV, against a bar of 0.35 and 1.42 for predicting no change", "least_change_taken_as_resolved": "0.95 eV"}}}, "known_limit": "Our DFT code often warns that a k-mesh, which is shifted off Γ, lacks the crystal's symmetry. For 107 bulk crystals with that warning, the HSE06 gaps were within 0.1 eV of VASP's. Its effect on the slabs is untested.", "warnings": ["Nothing tests how far the two crystals would react in time, or whether this interface could be grown. Other faces, endings or oxygen contents can give very different values."], "caution": "Some of these results are doubtful; see the notes after them.", "substrate": {"formula": "Ba3In2O6", "space_group": "I4/mmm", "lattice_lengths_A": [4.193, 4.193, 21.545], "face": "(001)", "cells_in_the_ending": 1, "outer_planes_before_relaxing": "O, Ba at 0.3 Å, In at 2.1 Å, O₂ at 2.5 Å", "on_the_relaxed_bare_face": "each element's outermost atom lies at a depth of 0.0 Å for O, 0.3 Å for Ba and 2.0 Å for In", "hse06_gap_eV": 2.12, "r2scan_rvv10_gap_without_spin_orbit_coupling_eV": 1.33, "spin_orbit_coupling_included": true, "bare_ionisation_energy_eV": 5.01, "bare_electron_affinity_eV": 2.89}, "film": {"formula": "BaZnO2", "space_group": "P3_121", "lattice_lengths_A": [5.863, 5.863, 6.701], "face": "(01-12)", "cells_in_the_ending": 1, "outer_planes_before_relaxing": "O, O at 0.3 Å, Ba₃Zn₂O at 1.2 Å, ZnO at 1.5 Å (the cut goes through a plane of O₂, and leaves it partly filled, with O)", "on_the_relaxed_bare_face": "each element's outermost atom lies at a depth of 0.0 Å for O, 0.8 Å for Ba and 1.1 Å for Zn", "note": "The lattice lengths are the unstrained crystal's, and the bare levels the strained film's.", "hse06_gap_eV": 3.98, "r2scan_rvv10_gap_without_spin_orbit_coupling_eV": 2.82, "spin_orbit_coupling_included": true, "bare_ionisation_energy_eV": 6.03, "bare_electron_affinity_eV": 2.05}, "fit": "1 cell of BaZnO₂(01-12) on 4 of Ba₃In₂O₆(001), with [2-1-10] along [1-10], in 70.3 Å² and 216 atoms; the film is strained by +1.1% and −2.5% in the plane and +0.6% along its normal", "values": {"valence_offset_eV": 0.31, "conduction_offset_eV": 2.17, "work_of_separation_J_per_m2": 1.04, "shortest_distance_across_A": 2.06, "interface_dipole_eV": 1.33, "alignment": "staggered (type II), with the lower conduction edge in Ba₃In₂O₆ and the higher valence edge in BaZnO₂"}, "standard_errors": {}, "definitions": {"valence_offset_eV": "The film's valence edge less the substrate's.", "conduction_offset_eV": "The film's conduction edge less the substrate's.", "work_of_separation_J_per_m2": "The energy to part the interface into two relaxed slabs, with the film still strained.", "shortest_distance_across_A": "The shortest distance between an atom of the substrate and one of the film.", "interface_dipole_eV": "How far joining raises the film's levels against the substrate's, from where a common vacuum level puts them."}, "search": ["the learned potential PET-MAD, with D3's dispersion, relaxed 32 placings, and has a work of separation of 1.12 J/m² for this one", "Ba₃In₂O₆ ends, before relaxing and in one cell of its face, in O, Ba at 0.3 Å, In at 2.1 Å, O₂ at 2.5 Å", "BaZnO₂ ends, before relaxing and in one cell of its face, in O, O at 0.3 Å, Ba₃Zn₂O at 1.2 Å, ZnO at 1.5 Å (the cut goes through a plane of O₂, and leaves it partly filled, with O)", "BaZnO₂ is chiral, and the search may have laid it in either hand"], "other_endings": [], "bonding": "shortest distance across 2.06 Å (Zn–O, the film's atom first); contacts within 1.17 times their covalent radii and 0.7 Å of both atoms' shortest: Zn–O 1.4 per nm² at 2.06 Å, O–Ba 5.7 per nm² at 2.38–2.76 Å, Ba–O 2.8 per nm² at 2.63–2.92 Å", "structure": {"cell_A": [[4.193, 4.193, 0.0], [-8.385, 8.385, 0.0], [0.0, 0.0, 64.0]], "symbols": "O Ba In O O Ba O O In Ba O O Ba In O O Ba O O In Ba O O Ba In O O Ba O O In Ba O O Ba In O O Ba O O In Ba O O Ba In O O Ba O O In Ba O O Ba In O O Ba O O In Ba O O Ba In O O Ba O O In Ba O O Ba In O O Ba O O In Ba O O Ba In O O Ba O O In Ba O O Ba In O O Ba O O In Ba O O Ba In O O Ba O O In Ba O O Ba In O O Ba O O In Ba O O O Zn O Ba Ba Zn Ba O Zn O O O O Zn O Ba Ba Zn Ba O Zn O O O O Zn O Ba Ba Zn Ba O Zn O O O O Zn O Ba Ba Zn Ba O Zn O O O O Zn O Ba Ba Zn Ba O Zn O O O O Zn O Ba Ba Zn Ba O Zn O O O O Zn O Ba Ba Zn Ba O Zn O O", "substrate_atoms": 132, "positions_from_the_learned_potential_A": [[-2.1, 6.29, 6.82], [0.0, 8.38, 7.14], [-2.1, 6.29, 8.87], [-2.1, 4.19, 9.28], [-4.19, 6.29, 9.27], [-0.0, 8.38, 11.08], [-2.1, 4.19, 12.9], [-4.19, 6.29, 12.9], [-2.1, 6.29, 13.29], [-4.19, 4.19, 15.04], [-2.1, 6.29, 15.37], [-4.19, 4.19, 17.58], [-2.1, 6.29, 17.92], [-0.0, 8.39, 19.66], [-4.19, 6.29, 20.06], [-2.1, 4.19, 20.06], [-2.1, 6.29, 21.86], [-4.19, 6.29, 23.67], [-2.1, 4.19, 23.67], [-4.19, 4.19, 24.06], [-2.1, 6.29, 25.81], [-0.0, 8.39, 26.15], [-2.1, 6.29, 28.35], [-4.19, 4.19, 28.69], [-2.1, 6.29, 30.44], [-2.1, 4.19, 30.83], [-4.19, 6.29, 30.83], [-0.03, 8.39, 32.62], [-2.14, 4.16, 34.46], [-4.24, 6.26, 34.64], [-2.13, 6.26, 34.96], [0.06, 8.23, 36.43], [-2.03, 6.25, 37.09], [-6.29, 6.29, 6.82], [-4.19, 8.38, 7.14], [-6.29, 6.29, 8.87], [-2.1, 8.39, 9.28], [-4.19, 10.48, 9.27], [-4.19, 8.38, 11.08], [-2.1, 8.39, 12.9], [-4.19, 10.48, 12.9], [-6.29, 6.29, 13.29], [-4.19, 8.39, 15.04], [-2.1, 10.48, 15.37], [-4.19, 8.39, 17.58], [-2.1, 10.48, 17.92], [-4.19, 8.39, 19.66], [-4.19, 10.48, 20.06], [-2.1, 8.39, 20.06], [-2.1, 10.48, 21.86], [-4.19, 10.48, 23.67], [-2.1, 8.39, 23.67], [-4.19, 8.39, 24.06], [-2.1, 10.48, 25.81], [-4.19, 8.39, 26.15], [-6.29, 6.29, 28.35], [-4.19, 8.39, 28.69], [-2.1, 10.48, 30.44], [-2.1, 8.39, 30.83], [-4.19, 10.48, 30.83], [-4.18, 8.38, 32.64], [-2.16, 8.37, 34.68], [-4.1, 10.5, 34.26], [-2.14, 10.49, 35.03], [-4.26, 8.42, 36.62], [-2.38, 10.5, 37.18], [2.09, 2.1, 6.82], [-4.19, 12.58, 7.14], [2.1, 2.1, 8.87], [-6.29, 8.39, 9.28], [-0.0, 2.1, 9.27], [-4.19, 12.58, 11.08], [-6.29, 8.39, 12.9], [0.0, 2.1, 12.9], [2.1, 2.1, 13.29], [0.0, 0.0, 15.04], [2.1, 2.1, 15.37], [-8.39, 8.39, 17.58], [2.1, 2.1, 17.92], [4.19, 4.19, 19.66], [0.0, 2.1, 20.06], [-6.29, 8.39, 20.06], [2.1, 2.1, 21.86], [0.0, 2.1, 23.67], [-6.29, 8.39, 23.67], [-8.39, 8.39, 24.06], [2.1, 2.1, 25.81], [4.19, 4.19, 26.15], [2.1, 2.1, 28.35], [0.0, 0.0, 28.69], [2.1, 2.1, 30.44], [-6.29, 8.39, 30.83], [0.0, 2.1, 30.83], [-8.34, 8.4, 32.6], [-6.22, 8.41, 34.67], [0.06, 2.1, 34.53], [-6.16, 10.56, 34.79], [0.07, 0.24, 36.59], [-5.83, 10.78, 36.81], [-2.1, 2.1, 6.82], [0.0, 4.19, 7.14], [-2.1, 2.1, 8.87], [2.1, 4.19, 9.28], [-0.0, 6.29, 9.27], [-0.0, 4.19, 11.08], [2.1, 4.19, 12.9], [0.0, 6.29, 12.9], [-2.1, 2.1, 13.29], [0.0, 4.19, 15.04], [2.1, 6.29, 15.37], [0.0, 4.19, 17.58], [2.1, 6.29, 17.92], [-0.0, 4.19, 19.66], [0.0, 6.29, 20.06], [2.1, 4.19, 20.06], [2.1, 6.29, 21.86], [0.0, 6.29, 23.67], [2.1, 4.19, 23.67], [0.0, 4.19, 24.06], [2.1, 6.29, 25.81], [-0.0, 4.19, 26.15], [-2.1, 2.1, 28.35], [0.0, 4.19, 28.69], [2.1, 6.29, 30.44], [2.1, 4.19, 30.83], [0.0, 6.29, 30.83], [-0.02, 4.19, 32.59], [2.11, 4.21, 34.2], [-0.08, 6.28, 34.4], [2.08, 6.23, 34.77], [0.02, 4.09, 36.45], [1.95, 6.08, 36.82], [-1.04, 5.3, 57.18], [3.53, 4.43, 56.84], [0.62, 1.21, 56.06], [-3.64, 6.25, 56.08], [-1.46, 7.6, 56.38], [1.18, 5.0, 56.23], [-5.31, 6.88, 55.84], [-4.46, 10.54, 56.02], [-6.12, 8.52, 55.86], [-2.33, 4.7, 56.02], [-3.25, 3.29, 55.15], [1.14, 2.61, 54.96], [-2.11, 9.73, 54.76], [-1.42, 5.58, 54.17], [0.12, 6.47, 53.58], [-4.44, 11.14, 53.46], [-6.58, 8.58, 53.22], [-3.81, 5.71, 53.34], [2.16, 3.38, 53.37], [-1.02, 3.13, 53.33], [1.62, 5.18, 53.22], [-3.13, 9.67, 53.13], [-4.09, 8.23, 52.34], [0.28, 7.59, 52.02], [1.41, 2.28, 51.82], [-2.2, 10.52, 51.51], [-4.89, 7.26, 50.77], [-1.03, 3.63, 50.69], [1.05, 5.22, 50.59], [-4.65, 10.76, 50.53], [-2.84, 4.18, 50.54], [-1.81, 8.06, 50.49], [-3.4, 5.98, 50.41], [0.24, 2.14, 50.3], [3.48, 4.85, 49.55], [-4.75, 8.41, 49.23], [0.59, 7.3, 49.01], [1.17, 2.96, 48.69], [2.67, 3.9, 47.95], [-1.85, 8.65, 47.87], [-3.97, 6.05, 47.78], [-1.28, 3.2, 47.72], [-3.66, 9.19, 47.72], [-6.83, 8.88, 47.67], [-4.23, 11.0, 47.6], [-0.58, 7.16, 47.49], [-1.54, 5.68, 46.74], [2.81, 5.04, 46.42], [-4.43, 8.12, 46.2], [0.34, 7.98, 45.88], [-2.35, 4.72, 45.14], [-6.87, 9.48, 45.06], [-4.8, 11.06, 44.96], [-2.11, 8.22, 44.9], [-0.29, 1.63, 44.91], [0.74, 5.52, 44.86], [-0.86, 3.44, 44.78], [-5.6, 7.99, 44.68], [-2.36, 10.7, 43.93], [-2.21, 5.86, 43.6], [3.12, 4.71, 43.48], [-4.61, 8.75, 43.06], [-3.12, 9.71, 42.34], [0.73, 6.02, 42.28], [-1.36, 3.5, 42.09], [-7.21, 8.8, 42.11], [-1.05, 6.67, 42.15], [-4.2, 6.38, 41.92], [-1.54, 8.51, 42.17], [1.92, 4.43, 42.02], [1.12, 2.8, 41.5], [-2.97, 10.69, 40.65], [-1.84, 5.94, 40.49], [2.94, 5.1, 40.48], [-0.01, 1.96, 39.58], [-4.3, 7.29, 39.18], [-2.05, 8.53, 39.55], [0.72, 5.92, 39.41], [-6.21, 7.33, 39.01], [-5.46, 11.04, 39.4], [-7.15, 8.96, 38.97], [-2.9, 5.73, 38.85], [-3.88, 4.14, 38.91], [0.22, 3.57, 38.79]], "relaxed_positions_A": [[-2.1, 6.29, 6.82], [0.0, 8.38, 7.14], [-2.1, 6.29, 8.87], [-2.1, 4.19, 9.28], [-4.19, 6.29, 9.27], [-0.0, 8.38, 11.08], [-2.1, 4.19, 12.9], [-4.19, 6.29, 12.9], [-2.1, 6.29, 13.29], [-4.19, 4.19, 15.04], [-2.1, 6.29, 15.37], [-4.19, 4.19, 17.58], [-2.1, 6.29, 17.92], [0.0, 8.39, 19.66], [-4.19, 6.29, 20.06], [-2.1, 4.19, 20.06], [-2.1, 6.29, 21.86], [-4.19, 6.29, 23.67], [-2.1, 4.19, 23.67], [-4.19, 4.19, 24.06], [-2.1, 6.29, 25.81], [0.0, 8.39, 26.15], [-2.1, 6.29, 28.35], [-4.19, 4.19, 28.69], [-2.1, 6.29, 30.44], [-2.1, 4.19, 30.83], [-4.19, 6.29, 30.83], [-0.04, 8.39, 32.64], [-2.15, 4.16, 34.43], [-4.25, 6.25, 34.6], [-2.14, 6.25, 34.95], [0.05, 8.22, 36.45], [-2.04, 6.24, 37.08], [-6.29, 6.29, 6.82], [-4.19, 8.38, 7.14], [-6.29, 6.29, 8.87], [-2.1, 8.39, 9.28], [-4.19, 10.48, 9.27], [-4.19, 8.38, 11.08], [-2.1, 8.39, 12.9], [-4.19, 10.48, 12.9], [-6.29, 6.29, 13.29], [-4.19, 8.39, 15.04], [-2.1, 10.48, 15.37], [-4.19, 8.39, 17.58], [-2.1, 10.48, 17.92], [-4.19, 8.39, 19.66], [-4.19, 10.48, 20.06], [-2.1, 8.39, 20.06], [-2.1, 10.48, 21.86], [-4.19, 10.48, 23.67], [-2.1, 8.39, 23.67], [-4.19, 8.39, 24.06], [-2.1, 10.48, 25.81], [-4.19, 8.39, 26.15], [-6.29, 6.29, 28.35], [-4.19, 8.39, 28.69], [-2.1, 10.48, 30.44], [-2.1, 8.39, 30.83], [-4.19, 10.48, 30.83], [-4.19, 8.36, 32.67], [-2.17, 8.37, 34.65], [-4.09, 10.49, 34.21], [-2.15, 10.49, 35.03], [-4.26, 8.41, 36.65], [-2.36, 10.48, 37.16], [2.09, 2.1, 6.82], [-4.19, 12.58, 7.14], [2.1, 2.1, 8.87], [-6.29, 8.39, 9.28], [-0.0, 2.1, 9.27], [-4.19, 12.58, 11.08], [-6.29, 8.39, 12.9], [0.0, 2.1, 12.9], [2.1, 2.1, 13.29], [0.0, 0.0, 15.04], [2.1, 2.1, 15.37], [-8.39, 8.39, 17.58], [2.1, 2.1, 17.92], [4.19, 4.19, 19.66], [0.0, 2.1, 20.06], [-6.29, 8.39, 20.06], [2.1, 2.1, 21.86], [0.0, 2.1, 23.67], [-6.29, 8.39, 23.67], [-8.39, 8.39, 24.06], [2.1, 2.1, 25.81], [4.19, 4.19, 26.15], [2.1, 2.1, 28.35], [0.0, 0.0, 28.69], [2.1, 2.1, 30.44], [-6.29, 8.39, 30.83], [0.0, 2.1, 30.83], [-8.32, 8.41, 32.62], [-6.22, 8.42, 34.66], [0.08, 2.11, 34.52], [-6.14, 10.57, 34.79], [0.1, 0.28, 36.64], [-5.78, 10.77, 36.8], [-2.1, 2.1, 6.82], [0.0, 4.19, 7.14], [-2.1, 2.1, 8.87], [2.1, 4.19, 9.28], [-0.0, 6.29, 9.27], [-0.0, 4.19, 11.08], [2.1, 4.19, 12.9], [0.0, 6.29, 12.9], [-2.1, 2.1, 13.29], [0.0, 4.19, 15.04], [2.1, 6.29, 15.37], [0.0, 4.19, 17.58], [2.1, 6.29, 17.92], [0.0, 4.19, 19.66], [0.0, 6.29, 20.06], [2.1, 4.19, 20.06], [2.1, 6.29, 21.86], [0.0, 6.29, 23.67], [2.1, 4.19, 23.67], [0.0, 4.19, 24.06], [2.1, 6.29, 25.81], [0.0, 4.19, 26.15], [-2.1, 2.1, 28.35], [0.0, 4.19, 28.69], [2.1, 6.29, 30.44], [2.1, 4.19, 30.83], [0.0, 6.29, 30.83], [-0.02, 4.19, 32.61], [2.11, 4.22, 34.18], [-0.08, 6.28, 34.38], [2.08, 6.24, 34.77], [0.02, 4.1, 36.45], [1.93, 6.09, 36.81], [-1.04, 5.29, 57.21], [3.52, 4.42, 56.86], [0.61, 1.2, 56.09], [-3.65, 6.24, 56.11], [-1.47, 7.6, 56.41], [1.17, 4.99, 56.26], [-5.32, 6.87, 55.87], [-4.47, 10.53, 56.05], [-6.12, 8.51, 55.89], [-2.34, 4.69, 56.05], [-3.26, 3.28, 55.18], [1.13, 2.61, 54.99], [-2.12, 9.72, 54.79], [-1.42, 5.57, 54.2], [0.12, 6.46, 53.6], [-4.44, 11.14, 53.49], [-6.59, 8.57, 53.25], [-3.81, 5.7, 53.37], [2.15, 3.37, 53.4], [-1.02, 3.12, 53.36], [1.62, 5.17, 53.25], [-3.14, 9.66, 53.16], [-4.1, 8.22, 52.37], [0.28, 7.59, 52.05], [1.41, 2.27, 51.85], [-2.2, 10.51, 51.53], [-4.9, 7.26, 50.8], [-1.03, 3.62, 50.71], [1.04, 5.21, 50.62], [-4.66, 10.76, 50.56], [-2.84, 4.17, 50.57], [-1.81, 8.05, 50.52], [-3.41, 5.97, 50.44], [0.24, 2.14, 50.33], [3.47, 4.85, 49.58], [-4.76, 8.4, 49.26], [0.58, 7.29, 49.04], [1.16, 2.95, 48.72], [2.66, 3.89, 47.98], [-1.86, 8.64, 47.9], [-3.98, 6.04, 47.81], [-1.29, 3.2, 47.74], [-3.67, 9.19, 47.75], [-6.83, 8.88, 47.7], [-4.23, 10.99, 47.63], [-0.59, 7.15, 47.52], [-1.55, 5.67, 46.77], [2.8, 5.03, 46.45], [-4.44, 8.11, 46.23], [0.34, 7.97, 45.91], [-2.35, 4.71, 45.17], [-6.88, 9.47, 45.09], [-4.8, 11.05, 44.99], [-2.11, 8.21, 44.93], [-0.3, 1.62, 44.94], [0.73, 5.51, 44.89], [-0.86, 3.43, 44.81], [-5.6, 7.98, 44.7], [-2.37, 10.69, 43.95], [-2.21, 5.85, 43.63], [3.11, 4.71, 43.49], [-4.63, 8.74, 43.06], [-3.13, 9.71, 42.37], [0.72, 6.02, 42.28], [-1.39, 3.48, 42.17], [-7.21, 8.8, 42.15], [-1.06, 6.66, 42.18], [-4.2, 6.38, 41.97], [-1.56, 8.5, 42.17], [1.91, 4.42, 42.03], [1.08, 2.81, 41.46], [-2.98, 10.7, 40.67], [-1.84, 5.93, 40.5], [2.93, 5.1, 40.48], [0.01, 1.99, 39.66], [-4.29, 7.28, 39.16], [-2.05, 8.52, 39.58], [0.71, 5.9, 39.45], [-6.2, 7.35, 39.08], [-5.45, 11.05, 39.4], [-7.13, 8.98, 38.98], [-2.9, 5.72, 38.87], [-3.88, 4.13, 38.9], [0.31, 3.53, 38.74]], "largest_force_eV_per_A": 0.022}, "notes_on_the_results": {"warnings": ["BaZnO₂'s bare levels, and so the dipole, are those of its partly filled plane, and may be far from a real surface's. So may the line-up, where the crystals hardly bond."]}, "run_times": ["structure search with the learned potential PET-MAD and D3 (216 atoms): 693 s on 16 vCPUs (AMD EPYC).", "r²SCAN+rVV10 potentials and edges of a bulk crystal in our DFT code, 2 runs (11 to 12 atoms): 10 to 12 s each on 16 vCPUs (AMD EPYC, Intel Xeon).", "HSE06 band edges of a bulk crystal in our DFT code, 2 runs (11 to 12 atoms): 8 to 13 s each on 16 vCPUs (AMD EPYC).", "r²SCAN+rVV10 relaxation of a slab in our DFT code, 3 runs (84 to 216 atoms): 88 to 1,438 s each on 16 vCPUs (Intel Xeon).", "r²SCAN+rVV10 single point of a slab in our DFT code, 3 runs (84 to 216 atoms): 77 to 399 s each on 16 vCPUs (AMD EPYC, Intel Xeon)."]}